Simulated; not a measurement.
{"step": "CHCCHCCH* → CHCCH* + CHC*", "face": "Mo(110)", "method": "r²SCAN+rVV10 single points in two plane-wave PAW programs, our DFT code and VASP 6.6.1 (at 600 eV, mostly on its GW or hard potentials, with real-space projectors and from a rough start in RPBE), on a saddle and the minima on its two sides, as rev-vdW-DF2 made them from a learned potential's path. They share the slab of 64 atoms, the k-mesh and the smearing. Both values are without spin, so that they can be compared. rev-vdW-DF2 found no moment at the saddle, though r²SCAN may have a lower, magnetic state. The minima needn't be the lowest states of the reactants and products, and a star marks what is adsorbed. This tests the programs, and says nothing of the functional's own error.", "bonded": {"before": "C to 3 Mo (×4); C to 2 Mo", "top": "C to 3 Mo (×5)", "after": "C to 3 Mo (×5)"}, "top_above_the_minimum_before_it_eV": {"our DFT code": 0.917, "VASP": 0.918, "difference": "0.001 eV, 0.1% of their mean size"}, "top_above_the_minimum_after_it_eV": {"our DFT code": 0.075, "VASP": 0.074, "difference": "0.001 eV, of values near zero"}, "run_times": ["r²SCAN+rVV10 single point on a slab in our DFT code, with a search for lower electronic states, 3 runs (72 atoms): 181 to 204 s each on 16 vCPUs (AMD EPYC)."]}